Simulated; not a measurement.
{"subject": "Diffusion of H along the coincidence interface of Cu(111) with two sheets of graphene", "series": ["Solutes and the host's own atoms diffusing along the coincidence interface of Cu(111) with two sheets of graphene, in which the moving element changes", "Diffusion of H along interfaces of Cu (fcc), in which the liner or cap changes"], "method": "Plane-wave PAW r²SCAN+rVV10, at a cutoff of 510 eV, with no spin–orbit coupling, zero-point energy, tunnelling or entropy. The periodic cell has 136 sites and one defect, 8.7 Å from its images. Its size is fixed, as are the atoms at its second interface, 15.5 Å away through the Cu and 6.6 Å on the other side. The sheets were kept from sliding as a whole. The perfect crystal's cell has 108 sites, and meshes that are about as dense. A learned potential proposed the defect's forms and the hops between them, some of several atoms at once, from 4.5 Å into the Cu, where heights are negative, to 1.0 Å beyond the interface. The guest wasn't tried on the sites of the C or inside that, where it may lie lower. An optimiser of ours then relaxed on r²SCAN+rVV10's forces the forms that might be lowest, and the forms and saddles of the lowest routes, aiming at 0.03 eV/Å, on 6 k-points and with a Gaussian smearing of 0.25 eV. Those runs had no spin. Hops in which atoms pass from site to site in a ring round the cell were left out. Each relaxed hop was traced from end to end, in steps that move no atom by more than about 0.7 Å, so a short one may have no points but its ends and its top. No frequencies were calculated. Each energy is a single point on 36 k-points, with a search for lower electronic states, extrapolated from a smearing of 0.15 eV. There the program solves a few k-points and interpolates to the rest, and the search's trials take a coarser mesh. The other methods are such single points on r²SCAN+rVV10's deciding structures, on 36 k-points, scaled to their own volume of Cu: rev-vdW-DF2 (480 eV, lengths × 1.0138) and RPBE+D4 (480 eV, lengths × 0.998). Lengths, charges and moments are r²SCAN+rVV10's. A route is a chain of hops that carries H on without end, at least partly along the named direction, and its migration barrier is its highest point over that defect's lowest form. Each activation energy counts from the lowest state in its own cell, so where the interface binds the mover it can have a higher one than the crystal and still carry more. An activation energy adds the cost of forming that defect from the lowest state of H in the same cell, with the host's atoms taken from or given to the perfect crystal. H was made to travel only as an interstitial.", "known_errors": "In random cases without a gap, a second search, twice as hard and on another potential, changed the easiest direction's value by 0.03 eV on average (2% of the mean value), and by over 0.1 eV in 4 of 32, and the other direction's by 0.02 eV on average (1% of the mean value), and by over 0.1 eV in 3 of 32. In tests, mostly of metals' grain boundaries, a new search in a cell of about twice the area changed the easiest direction's value by 0.15 eV on average (8% of the mean value), and by over 0.1 eV in 7 of 12, and the other direction's by 0.13 eV on average (6% of the mean value), and by over 0.1 eV in 3 of 11. One ordered boundary or interface at 0 K isn't a real one, which is more disordered and has many routes.", "lab_check": "This sort missed its lab check, of activation energies along wires' interfaces. Differences between liners or caps were off by 0.39 eV, or 128% of their measured size. Real liners and caps are often amorphous, and ours are crystals.", "clean_interface": {"method": "r²SCAN+rVV10", "surface_cells_of_wire_and_partner": [12, 13], "angle_between_their_shortest_lattice_vectors_deg": 16.1, "wire_strain_percent": 0, "partner_principal_strains_percent": [-1.5, -1.5], "wire_thickness_A": 15.5, "partner_thickness_A": 6.6, "wire_atoms_in_a_full_layer": 12, "wire_atoms_added_at_the_interface": 0, "wires_outer_layers": [{"atoms": 12, "spacing_from_the_partners_first_layer_A": 3.26}], "pairs_across_the_interface": {"Cu-C": {"shortest_A": 3.28}}, "work_of_separation_J_m2": 0.49, "work_of_parting_one_layer_within_the_wire_J_m2": 3.25, "found_by": "learned potentials' searches over translations and the number of the wire's atoms, with the lowest forms relaxed in r²SCAN+rVV10. The orientation and termination were chosen, and the interface was kept sharp."}, "in_the_perfect_crystal": [{"defect": "H on a site", "searched": {"PET-MAD": {"starts": 5, "forms": 1}, "r²SCAN+rVV10": {"forms": 1}}, "forms": [{"form": "A", "H": {"neighbours_A": {"Cu": [1.69, 1.69, 1.69]}, "next_atom_beyond_those_A": 2.77, "Voronoi_volume_A3": 9.9, "from_the_nearest_Cu_site_A": 1.17, "Bader_charge_e": -0.23}, "over_the_lowest_form_eV": {"r²SCAN+rVV10": 0.0}}], "lowest_form_over_the_lowest_state_of_H_here_eV": {"r²SCAN+rVV10": 1.05, "rev-vdW-DF2": 0.91, "RPBE+D4": 1.47}}, {"defect": "H as an interstitial", "searched": {"PET-MAD": {"starts": 23, "forms": 2, "paths": 8}, "r²SCAN+rVV10": {"forms": 2, "paths": 1}}, "forms": [{"form": "A", "H": {"neighbours_A": {"Cu": [1.82, 1.82, 1.82, 1.82, 1.82, 1.83]}, "next_atom_beyond_those_A": 3.1, "Voronoi_volume_A3": 6.0, "Bader_charge_e": -0.27}, "over_the_lowest_form_eV": {"r²SCAN+rVV10": 0.0}}, {"form": "B", "H": {"neighbours_A": {"Cu": [1.63, 1.63, 1.63, 1.64]}, "next_atom_beyond_those_A": 2.97, "Voronoi_volume_A3": 6.9, "Bader_charge_e": -0.3}, "over_the_lowest_form_eV": {"r²SCAN+rVV10": 0.23}}], "lowest_form_over_the_lowest_state_of_H_here_eV": {"r²SCAN+rVV10": 0.0, "rev-vdW-DF2": 0.0, "RPBE+D4": 0.0}, "main_hops": [{"hop": 1, "between_forms": ["A", "B"], "atoms_that_move_A": [["H", 1.53]], "H_at_the_top": {"neighbours_A": {"Cu": [1.59, 1.59, 1.59]}, "next_atom_beyond_those_A": 2.12, "Voronoi_volume_A3": 6.8, "Bader_charge_e": -0.27}, "top_over_its_two_ends_eV": {"r²SCAN+rVV10": [0.38, 0.15]}, "top_over_the_lowest_form_eV": {"r²SCAN+rVV10": 0.38}}], "lowest_route_in_any_direction": {"hops_in_a_repeat": 2, "repeat_A": 2.52, "highest_hop": 1, "migration_barrier_eV": {"r²SCAN+rVV10": 0.38, "rev-vdW-DF2": 0.32, "RPBE+D4": 0.44}}}], "at_the_interface": [{"defect": "H on a site", "searched": {"PET-MAD": {"starts": 24, "forms": 10}, "r²SCAN+rVV10": {"forms": 5}}, "forms": [{"form": "A", "H": {"height_A": -0.74, "neighbours_A": {"Cu": [1.62, 1.62]}, "next_atom_beyond_those_A": 2.6, "Voronoi_volume_A3": 13.8, "from_the_nearest_Cu_site_A": 1.6, "Bader_charge_e": -0.28}, "over_the_lowest_form_eV": {"r²SCAN+rVV10": 0.0}}], "lowest_form_over_the_lowest_state_of_H_here_eV": {"r²SCAN+rVV10": 1.03, "rev-vdW-DF2": 0.89, "RPBE+D4": 1.23}}, {"defect": "H as an interstitial", "searched": {"PET-MAD": {"starts": 96, "forms": 27, "paths": 80}, "r²SCAN+rVV10": {"forms": 10, "paths": 6, "further_tops_looked_at": 2}}, "forms": [{"form": "A", "H": {"height_A": -0.74, "neighbours_A": {"Cu": [1.7, 1.7, 1.7]}, "next_atom_beyond_those_A": 2.81, "Voronoi_volume_A3": 10.1, "Bader_charge_e": -0.3}, "over_the_lowest_form_eV": {"r²SCAN+rVV10": 0.0}}, {"form": "B", "H": {"height_A": -0.75, "neighbours_A": {"Cu": [1.7, 1.7, 1.71]}, "next_atom_beyond_those_A": 2.57, "Voronoi_volume_A3": 10.4, "Bader_charge_e": -0.3}, "over_the_lowest_form_eV": {"r²SCAN+rVV10": 0.01}}, {"form": "C", "H": {"height_A": -0.75, "neighbours_A": {"Cu": [1.7, 1.7, 1.7]}, "next_atom_beyond_those_A": 2.57, "Voronoi_volume_A3": 10.5, "Bader_charge_e": -0.3}, "over_the_lowest_form_eV": {"r²SCAN+rVV10": 0.01}}, {"form": "D", "H": {"height_A": -0.75, "neighbours_A": {"Cu": [1.7, 1.7, 1.7]}, "next_atom_beyond_those_A": 2.5, "Voronoi_volume_A3": 10.5, "Bader_charge_e": -0.3}, "over_the_lowest_form_eV": {"r²SCAN+rVV10": 0.02}}, {"form": "E", "H": {"height_A": -0.74, "neighbours_A": {"Cu": [1.7, 1.7, 1.71]}, "next_atom_beyond_those_A": 2.59, "Voronoi_volume_A3": 10.4, "Bader_charge_e": -0.29}, "over_the_lowest_form_eV": {"r²SCAN+rVV10": 0.02}}, {"form": "F", "H": {"height_A": -0.74, "neighbours_A": {"Cu": [1.7, 1.7, 1.71]}, "next_atom_beyond_those_A": 2.51, "Voronoi_volume_A3": 10.5, "Bader_charge_e": -0.29}, "over_the_lowest_form_eV": {"r²SCAN+rVV10": 0.03}}, {"form": "G", "H": {"height_A": -0.74, "neighbours_A": {"Cu": [1.7, 1.7, 1.71]}, "next_atom_beyond_those_A": 2.51, "Voronoi_volume_A3": 10.5, "Bader_charge_e": -0.29}, "over_the_lowest_form_eV": {"r²SCAN+rVV10": 0.03}}], "lowest_form_over_the_lowest_state_of_H_here_eV": {"r²SCAN+rVV10": 0.0, "rev-vdW-DF2": 0.0, "RPBE+D4": 0.0}, "main_hops": [{"hop": 1, "between_forms": ["F", "C"], "atoms_that_move_A": [["H", 1.45]], "H_at_the_top": {"height_A": -0.65, "neighbours_A": {"Cu": [1.62, 1.62]}, "next_atom_beyond_those_A": 2.38, "Voronoi_volume_A3": 10.9, "Bader_charge_e": -0.27}, "top_over_its_two_ends_eV": {"r²SCAN+rVV10": [0.16, 0.17]}, "top_over_the_lowest_form_eV": {"r²SCAN+rVV10": 0.18}}, {"hop": 2, "between_forms": ["D", "F"], "atoms_that_move_A": [["H", 1.45]], "H_at_the_top": {"height_A": -0.65, "neighbours_A": {"Cu": [1.62, 1.62]}, "next_atom_beyond_those_A": 2.38, "Voronoi_volume_A3": 10.9, "Bader_charge_e": -0.27}, "top_over_its_two_ends_eV": {"r²SCAN+rVV10": [0.17, 0.16]}, "top_over_the_lowest_form_eV": {"r²SCAN+rVV10": 0.18}}, {"hop": 3, "between_forms": ["E", "C"], "atoms_that_move_A": [["H", 1.45]], "H_at_the_top": {"height_A": -0.65, "neighbours_A": {"Cu": [1.62, 1.62]}, "next_atom_beyond_those_A": 2.37, "Voronoi_volume_A3": 11.0, "Bader_charge_e": -0.27}, "top_over_its_two_ends_eV": {"r²SCAN+rVV10": [0.16, 0.17]}, "top_over_the_lowest_form_eV": {"r²SCAN+rVV10": 0.18}}, {"hop": 4, "between_forms": ["B", "G"], "atoms_that_move_A": [["H", 1.47]], "H_at_the_top": {"height_A": -0.65, "neighbours_A": {"Cu": [1.62, 1.62]}, "next_atom_beyond_those_A": 2.37, "Voronoi_volume_A3": 11.0, "Bader_charge_e": -0.27}, "top_over_its_two_ends_eV": {"r²SCAN+rVV10": [0.18, 0.16]}, "top_over_the_lowest_form_eV": {"r²SCAN+rVV10": 0.19}}], "lowest_route_along_[-101]": {"hops_in_a_repeat": 12, "repeat_A": {"[-101]": 7.55, "[1-21]": 4.36}, "highest_hop": 4, "migration_barrier_eV": {"r²SCAN+rVV10": 0.19, "rev-vdW-DF2": 0.17, "RPBE+D4": 0.18}}, "lowest_route_along_[1-21]": {"hops_in_a_repeat": 12, "repeat_A": {"[-101]": 7.55, "[1-21]": 4.36}, "highest_hop": 4, "migration_barrier_eV": {"r²SCAN+rVV10": 0.19, "rev-vdW-DF2": 0.17, "RPBE+D4": 0.18}}}], "result": {"in the perfect crystal": {"carried_in_r²SCAN+rVV10_by": "H as an interstitial", "activation_energy_eV": {"r²SCAN+rVV10": 0.38, "rev-vdW-DF2": 0.32, "RPBE+D4": 0.44}}, "along [-101]": {"carried_in_r²SCAN+rVV10_by": "H as an interstitial", "activation_energy_eV": {"r²SCAN+rVV10": 0.19, "rev-vdW-DF2": 0.17, "RPBE+D4": 0.18}}, "along [1-21]": {"carried_in_r²SCAN+rVV10_by": "H as an interstitial", "activation_energy_eV": {"r²SCAN+rVV10": 0.19, "rev-vdW-DF2": 0.17, "RPBE+D4": 0.18}}, "segregation_energy_eV_negative_if_bound": {"r²SCAN+rVV10": -0.68, "rev-vdW-DF2": -0.61, "RPBE+D4": -0.57}, "easiest_top_over_the_lowest_state_in_the_perfect_crystal_eV": {"r²SCAN+rVV10": -0.49, "rev-vdW-DF2": -0.45, "RPBE+D4": -0.39}, "easiest_direction_less_the_perfect_crystal_eV": {"r²SCAN+rVV10": -0.2, "rev-vdW-DF2": -0.16, "RPBE+D4": -0.25}, "agreement": "The methods agree on the sign. In r²SCAN+rVV10, rev-vdW-DF2 and RPBE+D4 the activation energy is lower along the interface. They span 0.09 eV, or 36% of the largest.", "with_the_segregation_energy_counted": {"about": "That difference plus the segregation energy is the change in the activation energy of the flux of H, while it's dilute and in equilibrium with the perfect crystal. A strongly bound one soon fills its sites, and then gains less.", "easiest_direction_less_the_perfect_crystal_eV": {"r²SCAN+rVV10": -0.87, "rev-vdW-DF2": -0.77, "RPBE+D4": -0.83}, "agreement": "The methods agree on the sign. In r²SCAN+rVV10, rev-vdW-DF2 and RPBE+D4 that flux has a lower activation energy along the interface. They span 0.10 eV, or 11% of the largest."}, "log10_rates": {"about": "The common logarithm of (kT/h) exp(−E/kT), per second, with that activation energy as E. The prefactor is assumed, and entropies and correlation are left out, so it may be off by a few powers of ten.", "at_100_C": {"easiest direction": {"r²SCAN+rVV10": 10.3, "rev-vdW-DF2": 10.6, "RPBE+D4": 10.5, "spread": 0.3}, "perfect crystal": {"r²SCAN+rVV10": 7.8, "rev-vdW-DF2": 8.6, "RPBE+D4": 6.9, "spread": 1.7}}, "at_400_C": {"easiest direction": {"r²SCAN+rVV10": 11.7, "rev-vdW-DF2": 11.9, "RPBE+D4": 11.8, "spread": 0.2}, "perfect crystal": {"r²SCAN+rVV10": 10.3, "rev-vdW-DF2": 10.8, "RPBE+D4": 9.9, "spread": 0.9}}}}, "structures": {"of": "H as an interstitial, at the interface, relaxed in r²SCAN+rVV10", "cell_A": [[7.5521, 4.3602, 0.0], [-7.5521, 4.3602, 0.0], [0.0, 0.0, 22.0995]], "interface_at_z_A": 11.05, "symbols": "Cu Cu Cu Cu Cu Cu Cu Cu Cu Cu Cu Cu C C C C C C C C C C C C C C C C C C C C C C C C C C Cu Cu Cu Cu Cu Cu Cu Cu Cu Cu Cu Cu Cu Cu Cu Cu Cu Cu Cu Cu Cu Cu Cu Cu Cu Cu Cu Cu Cu Cu Cu Cu Cu Cu Cu Cu Cu Cu Cu Cu Cu Cu Cu Cu Cu Cu Cu Cu Cu Cu Cu Cu Cu Cu Cu Cu Cu Cu Cu Cu Cu Cu Cu Cu Cu Cu Cu Cu Cu Cu Cu Cu C C C C C C C C C C C C C C C C C C C C C C C C C C H", "lowest_form_A": [[3.96, 5.72, 19.25], [2.7, -0.82, 19.25], [0.18, 7.9, 19.25], [6.48, -3.0, 19.25], [5.22, -0.82, 19.25], [1.45, 1.36, 19.25], [0.19, 3.54, 19.26], [6.48, 1.36, 19.26], [3.96, 1.36, 19.25], [2.7, 3.54, 19.25], [1.44, 5.73, 19.26], [5.22, 3.54, 19.25], [5.22, 5.0, 16.0], [4.83, 3.66, 16.0], [2.9, 5.67, 15.99], [2.51, 4.33, 15.99], [3.48, 3.32, 15.99], [3.09, 1.98, 15.99], [0.57, 6.34, 15.98], [0.19, 5.0, 15.98], [1.15, 3.99, 15.98], [0.77, 2.65, 15.99], [1.73, 1.64, 15.99], [1.35, 0.3, 15.99], [5.8, 2.65, 15.99], [5.41, 1.31, 15.99], [6.38, 0.3, 15.98], [6.0, -1.04, 15.99], [6.96, -2.05, 15.99], [6.58, -3.39, 16.0], [7.54, 4.33, 15.99], [7.16, 2.98, 15.99], [4.06, 0.97, 15.99], [3.67, -0.37, 15.99], [4.64, -1.38, 15.99], [4.25, 6.0, 16.0], [2.32, -0.7, 15.99], [1.93, 6.67, 15.99], [5.22, 5.0, 21.28], [3.96, -1.54, 21.28], [1.44, 7.18, 21.28], [0.18, 0.64, 21.28], [6.48, -1.54, 21.28], [2.7, 0.64, 21.28], [1.44, 2.82, 21.28], [0.18, 5.0, 21.29], [5.22, 0.64, 21.28], [3.96, 2.82, 21.28], [2.7, 5.0, 21.28], [6.48, 2.82, 21.28], [6.48, 4.27, 1.23], [5.23, -2.27, 1.23], [2.71, 6.45, 1.23], [1.45, -0.09, 1.23], [0.19, 2.09, 1.23], [3.96, -0.09, 1.23], [2.7, 2.09, 1.23], [1.45, 4.27, 1.23], [6.48, -0.09, 1.23], [5.22, 2.09, 1.23], [3.96, 4.27, 1.23], [0.19, 6.45, 1.23], [0.19, 7.91, 3.28], [6.48, -3.0, 3.28], [3.97, 5.73, 3.28], [2.71, -0.81, 3.28], [1.45, 1.36, 3.28], [5.22, -0.82, 3.28], [3.96, 1.37, 3.28], [2.71, 3.54, 3.28], [0.19, 3.54, 3.28], [6.48, 1.36, 3.28], [5.22, 3.55, 3.28], [1.45, 5.73, 3.28], [1.45, 7.18, 5.33], [0.19, 0.64, 5.34], [5.22, 5.0, 5.34], [3.96, -1.54, 5.34], [2.7, 0.64, 5.34], [6.48, -1.55, 5.32], [5.22, 0.64, 5.32], [3.96, 2.82, 5.34], [1.44, 2.82, 5.33], [0.19, 5.0, 5.32], [6.48, 2.82, 5.32], [2.71, 5.0, 5.33], [2.7, 6.45, 7.4], [1.45, -0.09, 7.38], [6.48, 4.27, 7.38], [5.23, -2.26, 7.38], [3.97, -0.08, 7.38], [0.19, 2.11, 7.4], [6.48, -0.09, 7.36], [5.24, 2.09, 7.4], [2.71, 2.09, 7.38], [1.45, 4.27, 7.36], [0.19, 6.46, 7.36], [3.97, 4.28, 7.38], [3.97, 5.72, 9.41], [2.7, -0.81, 9.41], [0.19, 7.93, 9.4], [6.48, -2.99, 9.41], [5.21, -0.82, 9.4], [1.46, 1.37, 9.42], [0.19, 3.54, 9.43], [6.48, 1.37, 9.43], [3.97, 1.36, 9.41], [2.73, 3.54, 9.4], [1.46, 5.73, 9.43], [5.23, 3.55, 9.41], [5.23, 5.0, 12.72], [3.87, 4.67, 12.72], [2.9, 5.67, 12.72], [1.55, 5.34, 12.74], [3.49, 3.32, 12.71], [2.13, 2.99, 12.72], [0.58, 6.34, 12.74], [6.78, 1.65, 12.74], [1.16, 4.0, 12.74], [7.36, -0.7, 12.74], [1.74, 1.65, 12.71], [0.39, 1.31, 12.71], [5.81, 2.65, 12.72], [4.45, 2.32, 12.71], [6.39, 0.31, 12.74], [5.04, -0.03, 12.72], [6.97, -2.04, 12.72], [5.62, -2.38, 12.72], [7.55, 4.33, 12.71], [6.2, 4.0, 12.72], [4.07, 0.98, 12.71], [2.71, 0.64, 12.7], [4.65, -1.37, 12.71], [3.29, -1.71, 12.71], [2.33, -0.7, 12.71], [0.97, 7.68, 12.72], [0.19, 5.0, 10.31]], "top_of_the_easiest_route_A": [[3.96, 5.72, 19.25], [2.7, -0.82, 19.25], [0.18, 7.9, 19.25], [6.48, -3.0, 19.25], [5.22, -0.82, 19.25], [1.45, 1.36, 19.25], [0.19, 3.54, 19.26], [6.48, 1.36, 19.26], [3.96, 1.36, 19.25], [2.7, 3.54, 19.25], [1.44, 5.73, 19.26], [5.22, 3.54, 19.25], [5.22, 5.0, 16.0], [4.83, 3.66, 16.0], [2.9, 5.67, 15.99], [2.51, 4.33, 15.99], [3.48, 3.32, 15.99], [3.09, 1.98, 15.99], [0.57, 6.34, 15.98], [0.19, 5.0, 15.98], [1.15, 3.99, 15.98], [0.77, 2.65, 15.99], [1.73, 1.64, 15.99], [1.35, 0.3, 15.99], [5.8, 2.65, 15.99], [5.41, 1.31, 15.99], [6.38, 0.3, 15.98], [6.0, -1.04, 15.99], [6.96, -2.05, 15.99], [6.58, -3.39, 16.0], [7.54, 4.33, 15.99], [7.16, 2.98, 15.99], [4.06, 0.97, 15.99], [3.67, -0.37, 15.99], [4.64, -1.38, 15.99], [4.25, 6.0, 16.0], [2.32, -0.7, 15.99], [1.93, 6.67, 15.99], [5.22, 5.0, 21.28], [3.96, -1.54, 21.28], [1.44, 7.18, 21.28], [0.18, 0.64, 21.28], [6.48, -1.54, 21.28], [2.7, 0.64, 21.28], [1.44, 2.82, 21.28], [0.19, 5.0, 21.28], [5.22, 0.64, 21.28], [3.96, 2.82, 21.28], [2.7, 5.0, 21.28], [6.48, 2.82, 21.28], [6.48, 4.28, 1.23], [5.22, -2.27, 1.22], [2.71, 6.45, 1.22], [1.45, -0.09, 1.22], [0.19, 2.09, 1.23], [3.97, -0.09, 1.23], [2.71, 2.09, 1.23], [1.45, 4.27, 1.23], [6.48, -0.09, 1.23], [5.22, 2.09, 1.23], [3.96, 4.27, 1.22], [0.19, 6.45, 1.22], [0.19, 7.91, 3.27], [6.48, -2.99, 3.28], [3.96, 5.73, 3.28], [2.71, -0.81, 3.27], [1.45, 1.37, 3.28], [5.22, -0.81, 3.28], [3.97, 1.36, 3.28], [2.71, 3.54, 3.28], [0.19, 3.54, 3.28], [6.48, 1.36, 3.28], [5.22, 3.55, 3.27], [1.45, 5.72, 3.27], [1.45, 7.18, 5.31], [0.19, 0.64, 5.32], [5.22, 5.0, 5.33], [3.96, -1.54, 5.32], [2.71, 0.64, 5.32], [6.48, -1.54, 5.34], [5.22, 0.64, 5.34], [3.97, 2.82, 5.34], [1.45, 2.82, 5.34], [0.19, 4.99, 5.32], [6.48, 2.82, 5.31], [2.7, 5.0, 5.32], [2.71, 6.46, 7.36], [1.45, -0.09, 7.36], [6.49, 4.27, 7.38], [5.22, -2.26, 7.37], [3.96, -0.09, 7.39], [0.19, 2.09, 7.37], [6.49, -0.08, 7.39], [5.23, 2.1, 7.38], [2.71, 2.09, 7.37], [1.45, 4.28, 7.38], [0.19, 6.45, 7.33], [3.96, 4.28, 7.37], [3.97, 5.72, 9.39], [2.7, -0.82, 9.42], [0.18, 7.92, 9.39], [6.48, -2.99, 9.4], [5.22, -0.81, 9.41], [1.46, 1.37, 9.4], [0.19, 3.53, 9.41], [6.49, 1.37, 9.42], [3.97, 1.36, 9.41], [2.71, 3.54, 9.4], [1.45, 5.71, 9.39], [5.21, 3.55, 9.4], [5.22, 5.0, 12.71], [3.86, 4.66, 12.71], [2.89, 5.67, 12.73], [1.54, 5.34, 12.75], [3.47, 3.32, 12.7], [2.12, 2.99, 12.7], [0.57, 6.34, 12.79], [6.76, 1.65, 12.75], [1.15, 3.99, 12.72], [7.35, -0.7, 12.71], [1.73, 1.65, 12.7], [0.38, 1.31, 12.71], [5.8, 2.65, 12.73], [4.44, 2.32, 12.7], [6.38, 0.3, 12.72], [5.02, -0.03, 12.7], [6.96, -2.04, 12.7], [5.6, -2.38, 12.7], [7.54, 4.33, 12.75], [6.18, 3.99, 12.73], [4.05, 0.98, 12.7], [2.7, 0.64, 12.71], [4.64, -1.37, 12.7], [3.28, -1.71, 12.72], [2.31, -0.7, 12.74], [0.96, 7.68, 12.78], [0.81, 6.81, 10.4]]}, "run_times": ["r²SCAN+rVV10 stresses of the perfect crystal, for its lattice, in the DFT code (1 atoms): 5 s on 16 vCPUs (AMD EPYC).", "search for forms and paths on the learned potential PET-MAD, 12 runs (108 to 137 atoms): 2 to 304 s each on 8 vCPUs (AMD EPYC, Intel Xeon).", "search for forms and paths on the learned potential PET-MAD (137 atoms): 1,387 s on 16 vCPUs (AMD EPYC).", "force constants on the learned potential PET-MAD, from which DFT's optimiser starts, 7 runs (136 to 137 atoms): 42 to 258 s each on 8 vCPUs (AMD EPYC, Intel Xeon).", "r²SCAN+rVV10 relaxations of forms, paths and saddles in the DFT code, 8 runs (136 to 137 atoms): 23 to 139 s each on one H100.", "r²SCAN+rVV10 single point, with a search for lower electronic states, in the DFT code, 17 runs (108 to 137 atoms): 36 to 53 s each on one H100.", "rev-vdW-DF2 stresses of the perfect crystal, for its lattice, in the DFT code (1 atoms): 6 s on 16 vCPUs (AMD EPYC).", "rev-vdW-DF2 single point, with a search for lower electronic states, in the DFT code, 9 runs (108 to 137 atoms): 22 to 32 s each on one H100.", "RPBE+D4 stresses of the perfect crystal, for its lattice, in the DFT code (1 atoms): 6 s on 16 vCPUs (AMD EPYC).", "RPBE+D4 single point, with a search for lower electronic states, in the DFT code, 9 runs (108 to 137 atoms): 22 to 39 s each on one H100.", "r²SCAN+rVV10 relaxations of forms, paths and saddles in the DFT code, 4 runs (108 to 109 atoms): 193 to 435 s each on 8 vCPUs (AMD EPYC 9755).", "r²SCAN+rVV10 single point, with a search for lower electronic states, in the DFT code (108 atoms): 32 s on one H200.", "rev-vdW-DF2 single point, with a search for lower electronic states, in the DFT code (108 atoms): 24 s on one H200.", "RPBE+D4 single point, with a search for lower electronic states, in the DFT code (108 atoms): 24 s on one H200."]}